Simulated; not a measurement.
{"material": "C2/c Y₂GeO₅(20-1) on F-43m AlP(110)", "family": "junctions of semiconductors and insulators", "design": {"substrate": "AlP", "film": "Y2GeO5", "fit": 1}, "method": "One abrupt interface between two stoichiometric slabs in vacuum, at 0 K, with the film strained to the substrate. Indices are on the axes of each space group's standard setting. Each crystal was relaxed beforehand in r²SCAN+rVV10 in VASP. The learned potential PET-MAD ranked its faces and endings, and with D3 chose the arrangement, and but for magnetic metals and some other magnets set the film's thinning and inner displacements and each slab's far face, which DFT holds as they are. r²SCAN+rVV10 in our DFT code (PAW, 480 eV, dipole correction) relaxed up to 6 Å on each side of the interface, and the same atoms of each slab alone, for up to three pairs of endings. The values are those of the pair with the highest work of separation less the cost of its two cuts, which is the potential's less what the bare slabs gain in DFT. Band edges are those of the unstrained bulk crystals in HSE06, plus any spin–orbit shift from r²SCAN in VASP, lined up by the atoms' potentials in each slab's middle, and followed to the interface along any field there.", "check_against_measurements": {"summary": "The valence offsets were compared with published measurements on 103 pairs, whatever face was measured, and the conduction offsets on 40, many of them derived from measured gaps. They were 0.91 and 0.93 eV off (root mean square). Half of the valence offsets were within 0.38 eV, but 19 missed by over 1 eV, and the worst by 3.9 eV. Sorted afterwards, those with a face that is said to be made neutral by a partly filled plane, or with a warning of a field, did no better than predicting no change, and those with a gap of over 6 eV were about 1.2 eV off. The work and the dipole are unchecked. About a fifth of the library was added after this comparison: most of its magnets, ordered alloys and semimetals, every crystal of over 24 atoms, and those with Pr, Nd or a noble gas.", "properties": {"valence offset": {"bar": "missed, with a mean error in a change of 0.92 eV, against a bar of 0.35 and 1.76 for predicting no change", "least_change_taken_as_resolved": "0.95 eV"}, "conduction offset": {"bar": "missed, with a mean error in a change of 0.70 eV, against a bar of 0.35 and 1.42 for predicting no change", "least_change_taken_as_resolved": "0.95 eV"}}}, "known_limit": "Our DFT code often warns that a k-mesh, which is shifted off Γ, lacks the crystal's symmetry. For 107 bulk crystals with that warning, the HSE06 gaps were within 0.1 eV of VASP's. Its effect on the slabs is untested.", "warnings": ["Only those faces of Y₂GeO₅ that have small cells were tried, so it may have one of lower energy.", "Nothing tests how far the two crystals would react in time, or whether this interface could be grown. Other faces, endings or oxygen contents can give very different values."], "caution": "Some of these results are doubtful; see the notes after them.", "substrate": {"formula": "AlP", "space_group": "F-43m", "lattice_lengths_A": [5.464, 5.464, 5.464], "face": "(110)", "cells_in_the_ending": 1, "outer_planes_before_relaxing": "AlP, AlP at 1.9 Å", "on_the_relaxed_bare_face": "each element's outermost atom lies at a depth of 0.0 Å for P and 0.6 Å for Al", "hse06_gap_eV": 2.27, "r2scan_rvv10_gap_without_spin_orbit_coupling_eV": 1.86, "spin_orbit_coupling_included": false, "bare_ionisation_energy_eV": 6.29, "bare_electron_affinity_eV": 4.02}, "film": {"formula": "Y2GeO5", "space_group": "C2/c", "lattice_lengths_A": [14.874, 6.804, 10.409], "face": "(20-1)", "cells_in_the_ending": 1, "outer_planes_before_relaxing": "O, YO at 1.2 Å, YGeO at 1.5 Å, O₂ at 1.8 Å", "on_the_relaxed_bare_face": "each element's outermost atom lies at a depth of 0.0 Å for O, 1.0 Å for Y and 1.1 Å for Ge", "note": "The lattice lengths are the unstrained crystal's, and the bare levels the strained film's.", "hse06_gap_eV": 5.86, "r2scan_rvv10_gap_without_spin_orbit_coupling_eV": 4.73, "spin_orbit_coupling_included": true, "bare_ionisation_energy_eV": 7.51, "bare_electron_affinity_eV": 1.65}, "fit": "2 cells of Y₂GeO₅(20-1) on 6 of AlP(110), with [010] along [1-1-2], in 126.6 Å² and 280 atoms; the film is strained by +4.6% and −1.7% in the plane and −0.7% along its normal", "values": {"valence_offset_eV": -2.39, "conduction_offset_eV": 1.21, "work_of_separation_J_per_m2": 1.33, "shortest_distance_across_A": 1.7, "interface_dipole_eV": -1.16, "alignment": "straddling (type I), with the lower conduction edge in AlP and the higher valence edge in AlP"}, "standard_errors": {}, "definitions": {"valence_offset_eV": "The film's valence edge less the substrate's.", "conduction_offset_eV": "The film's conduction edge less the substrate's.", "work_of_separation_J_per_m2": "The energy to part the interface into two relaxed slabs, with the film still strained.", "shortest_distance_across_A": "The shortest distance between an atom of the substrate and one of the film.", "interface_dipole_eV": "How far joining raises the film's levels against the substrate's, from where a common vacuum level puts them."}, "search": ["the learned potential PET-MAD, with D3's dispersion, relaxed 32 placings, and has a work of separation of 1.32 J/m² for this one", "AlP ends, before relaxing and in one cell of its face, in AlP, AlP at 1.9 Å", "Y₂GeO₅ ends, before relaxing and in one cell of its face, in O, YO at 1.2 Å, YGeO at 1.5 Å, O₂ at 1.8 Å"], "other_endings": [], "bonding": "shortest distance across 1.70 Å (O–Al, the film's atom first); contacts within 1.17 times their covalent radii and 0.7 Å of both atoms' shortest: O–Al 3.2 per nm² at 1.70–1.85 Å, Ge–P 0.8 per nm² at 2.34 Å, Y–P 3.9 per nm² at 2.77–3.35 Å", "structure": {"cell_A": [[3.863, 5.464, 0.0], [-15.453, 10.927, 0.0], [0.0, 0.0, 50.4]], "symbols": "Al P Al P Al P Al P Al P Al P Al P Al P Al P Al P Al P Al P Al P Al P Al P Al P Al P Al P Al P Al P Al P Al P Al P Al P Al P Al P Al P Al P Al P Al P Al P Al P Al P Al P Al P Al P Al P Al P Al P Al P Al P Al P Al P Al P Al P Al P Al P Al P Al P Al P Al P Al P Al P Al P Al P Al P Al P Al P Al P Al P O O Y O Y Ge O O O O Ge Y O Y O O O O Y O Y Ge O O O O Ge Y O Y O O O O Y O Y Ge O O O O Ge Y O Y O O O O Y O Y Ge O O O O Ge Y O Y O O O O Y O Y Ge O O O O Ge Y O Y O O O O Y O Y Ge O O O O Ge Y O Y O O O O Y O Y Ge O O O O Ge Y O Y O O O O Y O Y Ge O O O O Ge Y O Y O O O O Y O Y Ge O O O O Ge Y O Y O O O O Y O Y Ge O O O O Ge Y O Y O O", "substrate_atoms": 120, "positions_from_the_learned_potential_A": [[-9.66, 13.25, 7.54], [-11.6, 12.15, 6.93], [-11.59, 10.93, 8.95], [-9.66, 15.03, 9.05], [-9.66, 13.64, 10.98], [-11.59, 12.27, 10.94], [-11.59, 10.93, 12.89], [-9.66, 15.02, 12.89], [-9.66, 13.66, 14.82], [-11.59, 12.29, 14.82], [-11.59, 10.93, 16.75], [-13.52, 9.56, 16.75], [-9.66, 13.66, 18.69], [-11.59, 12.29, 18.69], [-11.6, 10.92, 20.63], [-9.68, 15.02, 20.68], [-9.76, 13.68, 22.67], [-11.64, 12.26, 22.57], [-11.47, 10.82, 24.45], [-13.64, 9.68, 24.65], [-5.8, 7.79, 7.54], [-7.73, 6.69, 6.93], [-7.73, 5.47, 8.95], [-5.8, 9.56, 9.05], [-5.79, 8.18, 10.98], [-7.73, 6.81, 10.94], [-3.86, 10.93, 12.89], [-5.8, 9.56, 12.89], [-5.8, 8.2, 14.82], [-7.73, 6.83, 14.82], [-3.86, 10.93, 16.75], [-5.8, 9.56, 16.75], [-5.8, 8.2, 18.69], [-7.73, 6.83, 18.69], [-3.82, 10.88, 20.56], [-5.8, 9.58, 20.59], [-5.72, 8.21, 22.52], [-7.62, 6.78, 22.49], [-3.76, 10.41, 23.93], [-5.73, 9.44, 24.53], [-9.66, 7.79, 7.54], [-7.73, 12.15, 6.93], [-7.73, 10.93, 8.95], [-9.66, 9.56, 9.05], [-9.66, 8.18, 10.98], [-7.73, 12.27, 10.94], [-7.73, 10.93, 12.89], [-9.66, 9.56, 12.89], [-9.66, 8.2, 14.82], [-7.73, 12.29, 14.82], [-7.73, 10.93, 16.75], [-9.66, 9.56, 16.75], [-9.66, 8.2, 18.69], [-7.73, 12.29, 18.69], [-7.73, 10.96, 20.58], [-9.64, 9.58, 20.54], [-9.55, 8.16, 22.41], [-7.71, 12.47, 22.45], [-7.52, 10.6, 23.73], [-9.48, 9.58, 24.16], [-1.94, 7.79, 7.54], [-3.87, 6.69, 6.93], [-3.86, 5.47, 8.95], [-1.93, 9.56, 9.05], [-1.93, 8.18, 10.98], [-3.86, 6.81, 10.94], [-3.86, 5.46, 12.89], [-5.8, 4.1, 12.89], [-1.93, 8.2, 14.82], [-3.86, 6.83, 14.82], [-3.86, 5.46, 16.75], [-5.8, 4.1, 16.75], [-1.93, 8.2, 18.69], [-3.86, 6.83, 18.69], [-3.84, 5.43, 20.56], [-1.9, 9.51, 20.65], [-1.86, 8.14, 22.62], [-3.83, 6.85, 22.41], [-3.89, 5.49, 24.28], [-1.82, 9.41, 24.66], [-13.53, 13.25, 7.54], [-0.0, 1.22, 6.93], [-0.0, 0.0, 8.95], [1.93, 4.1, 9.05], [-13.52, 13.64, 10.98], [0.0, 1.34, 10.94], [0.0, 0.0, 12.89], [1.93, 4.1, 12.89], [1.93, 2.73, 14.82], [0.0, 1.37, 14.82], [0.0, 0.0, 16.75], [1.93, 4.1, 16.75], [1.93, 2.73, 18.69], [-0.0, 1.37, 18.69], [-0.03, 0.02, 20.68], [1.92, 4.09, 20.62], [1.9, 2.72, 22.57], [-0.04, 1.38, 22.65], [3.63, 5.55, 24.65], [1.89, 4.01, 24.47], [-1.94, 2.33, 7.54], [-0.0, 6.69, 6.93], [-0.0, 5.47, 8.95], [-1.93, 4.1, 9.05], [-1.93, 2.72, 10.98], [0.0, 6.81, 10.94], [-0.0, 5.46, 12.89], [-1.93, 4.1, 12.89], [-1.93, 2.73, 14.82], [0.0, 6.83, 14.82], [-0.0, 5.46, 16.75], [-1.93, 4.1, 16.75], [-1.93, 2.73, 18.69], [0.0, 6.83, 18.69], [-0.01, 5.46, 20.66], [-1.93, 4.07, 20.62], [-1.98, 2.74, 22.59], [0.01, 6.75, 22.67], [-0.07, 5.28, 24.62], [-2.06, 4.05, 24.5], [-2.29, 7.6, 43.47], [1.39, 5.72, 42.79], [0.74, 3.67, 42.42], [-1.18, 4.97, 42.48], [-0.47, 7.02, 42.28], [-3.52, 8.04, 42.35], [-3.81, 3.8, 41.93], [-4.01, 9.77, 42.46], [-0.99, 2.71, 41.36], [-2.48, 8.09, 40.86], [-2.17, 4.06, 41.37], [-5.77, 4.95, 41.33], [-4.95, 7.11, 41.86], [2.88, 5.96, 41.24], [-7.47, 6.54, 40.85], [0.76, 6.8, 40.36], [-2.24, 4.91, 39.84], [-5.37, 5.34, 39.28], [-3.44, 6.77, 39.1], [-6.07, 8.23, 39.02], [-7.42, 6.48, 38.64], [0.34, 6.85, 38.68], [0.27, 2.71, 38.39], [-1.32, 7.26, 38.3], [-3.58, 8.83, 38.08], [0.66, 5.27, 38.03], [-5.27, 9.28, 37.84], [-1.35, 4.25, 37.83], [-2.7, 2.5, 37.6], [-5.24, 3.95, 37.5], [-3.37, 5.4, 37.31], [-6.64, 5.68, 36.72], [-0.11, 1.03, 36.22], [-1.46, 4.06, 35.63], [-2.2, 1.8, 35.44], [-4.41, 3.69, 35.36], [-3.24, 5.56, 35.12], [-6.82, 6.29, 35.1], [-2.93, 7.8, 34.93], [1.8, 4.96, 34.91], [-0.3, 6.67, 34.43], [-5.23, 6.57, 34.41], [-1.35, 8.07, 34.23], [-4.93, 8.8, 34.22], [-3.76, 10.67, 33.98], [-0.18, 4.37, 33.89], [-0.91, 2.1, 33.7], [-2.26, 5.14, 33.12], [-1.53, 8.69, 32.62], [-4.8, 8.96, 32.03], [-6.79, 4.95, 31.83], [0.32, 3.66, 31.74], [-1.03, 1.91, 31.51], [-2.9, 5.08, 31.5], [0.82, 6.36, 31.31], [-4.56, 5.59, 31.29], [-6.85, 7.0, 30.91], [-2.67, 3.46, 30.85], [1.11, 4.78, 30.64], [-0.8, 7.92, 30.58], [-2.04, 6.08, 30.31], [-4.7, 7.65, 30.34], [-2.73, 9.11, 30.05], [-0.38, 0.94, 29.31], [0.52, 4.78, 28.98], [-0.97, 7.66, 28.26], [-1.49, 5.42, 28.16], [-3.96, 7.42, 28.23], [-2.71, 9.22, 27.87], [-0.22, 1.75, 27.76], [-6.25, 5.95, 27.4], [-1.43, 3.04, 27.7], [-3.66, 4.75, 27.56], [-4.67, 10.16, 27.36], [-4.57, 6.23, 27.11], [1.87, 4.36, 27.21], [-0.65, 0.67, 26.37], [-3.35, 2.67, 26.7], [0.07, 5.9, 26.32], [-3.98, 6.69, 25.56], [-11.95, 10.33, 43.47], [-8.26, 8.46, 42.79], [-8.92, 6.4, 42.42], [-10.84, 7.7, 42.48], [-10.13, 9.76, 42.28], [-13.18, 10.77, 42.35], [-9.61, 11.99, 41.93], [-13.67, 12.5, 42.46], [-6.78, 10.91, 41.36], [-12.14, 10.82, 40.86], [-7.96, 12.25, 41.37], [-11.56, 13.14, 41.33], [-10.75, 15.31, 41.86], [-6.78, 8.69, 41.24], [2.18, 3.8, 40.85], [-8.9, 9.53, 40.36], [-8.03, 13.11, 39.84], [-11.16, 13.53, 39.28], [-13.1, 9.5, 39.1], [3.59, 5.5, 39.02], [2.23, 3.75, 38.64], [-9.31, 9.58, 38.68], [-5.53, 10.91, 38.39], [-10.98, 9.99, 38.3], [-13.24, 11.56, 38.08], [-9.0, 8.0, 38.03], [0.52, 1.08, 37.84], [-7.15, 12.44, 37.83], [-8.49, 10.69, 37.6], [-11.04, 12.14, 37.5], [-9.17, 13.59, 37.31], [-12.43, 13.87, 36.72], [-5.91, 9.22, 36.22], [-7.26, 12.26, 35.63], [-8.0, 9.99, 35.44], [-10.2, 11.89, 35.36], [-9.03, 13.76, 35.12], [-12.61, 14.49, 35.1], [-12.59, 10.53, 34.93], [-7.86, 7.69, 34.91], [-9.96, 9.4, 34.43], [-11.03, 14.76, 34.41], [-11.01, 10.8, 34.23], [-14.59, 11.53, 34.22], [-13.42, 13.4, 33.98], [-9.84, 7.1, 33.89], [-6.71, 10.3, 33.7], [-8.06, 13.34, 33.12], [-11.19, 11.42, 32.62], [-14.45, 11.7, 32.03], [-12.59, 13.14, 31.83], [-5.48, 11.86, 31.74], [-6.82, 10.11, 31.51], [-8.7, 13.27, 31.5], [-8.83, 9.09, 31.31], [-10.38, 13.74, 31.25], [2.78, 4.26, 30.8], [-8.37, 11.72, 30.77], [-8.52, 7.49, 30.67], [-10.4, 10.66, 30.68], [-11.84, 9.0, 30.45], [-14.22, 10.37, 30.22], [-12.43, 11.83, 30.1], [-6.08, 9.3, 29.59], [-9.16, 7.3, 29.09], [-10.46, 10.42, 28.57], [-11.29, 8.05, 28.4], [-13.3, 10.14, 28.02], [-12.01, 12.01, 27.9], [-6.28, 9.84, 27.95], [-11.7, 14.29, 27.49], [-7.19, 11.33, 27.71], [-9.37, 12.91, 27.44], [1.41, 2.24, 27.52], [-10.05, 14.42, 26.86], [-8.46, 6.98, 27.06], [-7.38, 8.81, 27.1], [-9.2, 10.45, 26.87], [-10.06, 8.37, 26.76], [-11.14, 11.46, 26.0]], "relaxed_positions_A": [[-9.66, 13.25, 7.54], [-11.6, 12.15, 6.93], [-11.59, 10.93, 8.95], [-9.66, 15.03, 9.05], [-9.66, 13.64, 10.98], [-11.59, 12.27, 10.94], [-11.59, 10.93, 12.89], [-9.66, 15.02, 12.89], [-9.66, 13.66, 14.82], [-11.59, 12.29, 14.82], [-11.59, 10.93, 16.75], [-13.52, 9.56, 16.75], [-9.66, 13.66, 18.69], [-11.59, 12.29, 18.69], [-11.6, 10.93, 20.64], [-9.68, 15.02, 20.69], [-9.77, 13.68, 22.68], [-11.64, 12.27, 22.59], [-11.46, 10.84, 24.47], [-13.63, 9.7, 24.66], [-5.8, 7.79, 7.54], [-7.73, 6.69, 6.93], [-7.73, 5.47, 8.95], [-5.8, 9.56, 9.05], [-5.79, 8.18, 10.98], [-7.73, 6.81, 10.94], [-3.86, 10.93, 12.89], [-5.8, 9.56, 12.89], [-5.8, 8.2, 14.82], [-7.73, 6.83, 14.82], [-3.86, 10.93, 16.75], [-5.8, 9.56, 16.75], [-5.8, 8.2, 18.69], [-7.73, 6.83, 18.69], [-3.82, 10.88, 20.57], [-5.81, 9.58, 20.6], [-5.73, 8.18, 22.52], [-7.64, 6.77, 22.51], [-3.77, 10.41, 23.95], [-5.73, 9.41, 24.52], [-9.66, 7.79, 7.54], [-7.73, 12.15, 6.93], [-7.73, 10.93, 8.95], [-9.66, 9.56, 9.05], [-9.66, 8.18, 10.98], [-7.73, 12.27, 10.94], [-7.73, 10.93, 12.89], [-9.66, 9.56, 12.89], [-9.66, 8.2, 14.82], [-7.73, 12.29, 14.82], [-7.73, 10.93, 16.75], [-9.66, 9.56, 16.75], [-9.66, 8.2, 18.69], [-7.73, 12.29, 18.69], [-7.74, 10.96, 20.58], [-9.65, 9.58, 20.55], [-9.56, 8.16, 22.42], [-7.72, 12.46, 22.46], [-7.53, 10.58, 23.73], [-9.48, 9.55, 24.2], [-1.94, 7.79, 7.54], [-3.87, 6.69, 6.93], [-3.86, 5.47, 8.95], [-1.93, 9.56, 9.05], [-1.93, 8.18, 10.98], [-3.86, 6.81, 10.94], [-3.86, 5.46, 12.89], [-5.8, 4.1, 12.89], [-1.93, 8.2, 14.82], [-3.86, 6.83, 14.82], [-3.86, 5.46, 16.75], [-5.8, 4.1, 16.75], [-1.93, 8.2, 18.69], [-3.86, 6.83, 18.69], [-3.84, 5.42, 20.56], [-1.9, 9.51, 20.66], [-1.85, 8.14, 22.64], [-3.82, 6.84, 22.41], [-3.88, 5.48, 24.3], [-1.82, 9.4, 24.68], [-13.53, 13.25, 7.54], [-0.0, 1.22, 6.93], [-0.0, 0.0, 8.95], [1.93, 4.1, 9.05], [-13.52, 13.64, 10.98], [0.0, 1.34, 10.94], [0.0, 0.0, 12.89], [1.93, 4.1, 12.89], [1.93, 2.73, 14.82], [0.0, 1.37, 14.82], [0.0, 0.0, 16.75], [1.93, 4.1, 16.75], [1.93, 2.73, 18.69], [0.0, 1.37, 18.69], [-0.03, 0.02, 20.68], [1.92, 4.09, 20.63], [1.89, 2.73, 22.58], [-0.04, 1.38, 22.67], [3.63, 5.56, 24.68], [1.9, 3.99, 24.52], [-1.94, 2.33, 7.54], [-0.0, 6.69, 6.93], [-0.0, 5.47, 8.95], [-1.93, 4.1, 9.05], [-1.93, 2.72, 10.98], [0.0, 6.81, 10.94], [0.0, 5.46, 12.89], [-1.93, 4.1, 12.89], [-1.93, 2.73, 14.82], [0.0, 6.83, 14.82], [0.0, 5.46, 16.75], [-1.93, 4.1, 16.75], [-1.93, 2.73, 18.69], [0.0, 6.83, 18.69], [-0.01, 5.46, 20.67], [-1.92, 4.06, 20.63], [-1.98, 2.74, 22.61], [0.02, 6.74, 22.7], [-0.06, 5.27, 24.66], [-2.05, 4.04, 24.54], [-2.3, 7.61, 43.49], [1.39, 5.73, 42.8], [0.74, 3.67, 42.44], [-1.19, 4.97, 42.5], [-0.48, 7.03, 42.29], [-3.53, 8.04, 42.36], [-3.82, 3.8, 41.94], [-4.02, 9.77, 42.47], [-0.99, 2.72, 41.37], [-2.49, 8.09, 40.87], [-2.18, 4.06, 41.38], [-5.78, 4.95, 41.34], [-4.96, 7.11, 41.88], [2.87, 5.96, 41.26], [-7.48, 6.54, 40.86], [0.75, 6.8, 40.37], [-2.24, 4.92, 39.85], [-5.38, 5.34, 39.29], [-3.45, 6.77, 39.12], [-6.08, 8.23, 39.03], [-7.43, 6.48, 38.65], [0.34, 6.85, 38.7], [0.26, 2.72, 38.41], [-1.33, 7.27, 38.31], [-3.59, 8.84, 38.09], [0.65, 5.27, 38.05], [-5.28, 9.28, 37.85], [-1.36, 4.25, 37.84], [-2.7, 2.5, 37.61], [-5.25, 3.95, 37.52], [-3.38, 5.4, 37.32], [-6.65, 5.68, 36.73], [-0.12, 1.03, 36.23], [-1.47, 4.06, 35.65], [-2.21, 1.8, 35.46], [-4.41, 3.7, 35.37], [-3.24, 5.56, 35.13], [-6.83, 6.3, 35.12], [-2.94, 7.8, 34.95], [1.79, 4.96, 34.92], [-0.31, 6.67, 34.44], [-5.24, 6.57, 34.42], [-1.36, 8.07, 34.25], [-4.94, 8.81, 34.23], [-3.77, 10.67, 34.0], [-0.18, 4.37, 33.91], [-0.92, 2.11, 33.72], [-2.27, 5.14, 33.13], [-1.54, 8.69, 32.63], [-4.8, 8.97, 32.04], [-6.8, 4.95, 31.85], [0.31, 3.67, 31.75], [-1.04, 1.91, 31.52], [-2.91, 5.08, 31.51], [0.82, 6.36, 31.32], [-4.57, 5.6, 31.32], [-6.86, 7.01, 30.93], [-2.68, 3.46, 30.89], [1.1, 4.78, 30.65], [-0.81, 7.92, 30.59], [-2.04, 6.09, 30.34], [-4.7, 7.66, 30.34], [-2.74, 9.11, 30.07], [-0.39, 0.94, 29.31], [0.5, 4.79, 29.0], [-0.97, 7.67, 28.29], [-1.5, 5.44, 28.17], [-3.94, 7.43, 28.25], [-2.7, 9.25, 27.89], [-0.22, 1.77, 27.78], [-6.23, 5.98, 27.44], [-1.43, 3.05, 27.72], [-3.66, 4.76, 27.6], [-4.65, 10.2, 27.38], [-4.55, 6.25, 27.13], [1.88, 4.39, 27.26], [-0.65, 0.69, 26.38], [-3.35, 2.67, 26.72], [0.07, 5.91, 26.36], [-3.96, 6.68, 25.58], [-11.96, 10.34, 43.49], [-8.27, 8.46, 42.8], [-8.92, 6.4, 42.44], [-10.84, 7.7, 42.5], [-10.14, 9.76, 42.29], [-13.18, 10.77, 42.36], [-9.61, 12.0, 41.94], [-13.68, 12.51, 42.47], [-6.79, 10.91, 41.37], [-12.14, 10.82, 40.87], [-7.97, 12.25, 41.38], [-11.57, 13.14, 41.34], [-10.75, 15.31, 41.88], [-6.79, 8.69, 41.26], [2.18, 3.81, 40.86], [-8.91, 9.53, 40.37], [-8.04, 13.11, 39.85], [-11.17, 13.54, 39.29], [-13.11, 9.5, 39.12], [3.58, 5.5, 39.03], [2.23, 3.75, 38.65], [-9.32, 9.59, 38.7], [-5.54, 10.91, 38.41], [-10.99, 10.0, 38.31], [-13.25, 11.57, 38.09], [-9.01, 8.0, 38.05], [0.51, 1.09, 37.85], [-7.15, 12.45, 37.84], [-8.5, 10.7, 37.61], [-11.05, 12.15, 37.52], [-9.17, 13.6, 37.32], [-12.44, 13.88, 36.73], [-5.92, 9.23, 36.23], [-7.27, 12.26, 35.65], [-8.0, 10.0, 35.46], [-10.21, 11.89, 35.37], [-9.04, 13.76, 35.13], [-12.62, 14.49, 35.12], [-12.6, 10.53, 34.95], [-7.87, 7.7, 34.92], [-9.97, 9.4, 34.44], [-11.04, 14.77, 34.42], [-11.02, 10.8, 34.25], [-14.6, 11.54, 34.23], [-13.43, 13.4, 34.0], [-9.84, 7.1, 33.91], [-6.71, 10.3, 33.72], [-8.07, 13.34, 33.13], [-11.2, 11.42, 32.63], [-14.46, 11.7, 32.04], [-12.59, 13.15, 31.85], [-5.49, 11.86, 31.75], [-6.83, 10.11, 31.52], [-8.7, 13.28, 31.51], [-8.84, 9.09, 31.32], [-10.39, 13.76, 31.28], [2.77, 4.26, 30.81], [-8.38, 11.71, 30.81], [-8.53, 7.5, 30.69], [-10.41, 10.66, 30.69], [-11.84, 8.99, 30.46], [-14.22, 10.38, 30.22], [-12.44, 11.83, 30.12], [-6.07, 9.32, 29.6], [-9.16, 7.32, 29.1], [-10.47, 10.43, 28.59], [-11.28, 8.08, 28.4], [-13.3, 10.16, 28.03], [-12.02, 12.02, 27.91], [-6.26, 9.88, 27.97], [-11.69, 14.29, 27.52], [-7.19, 11.36, 27.75], [-9.35, 12.94, 27.46], [1.41, 2.27, 27.56], [-10.05, 14.44, 26.87], [-8.42, 7.02, 27.07], [-7.35, 8.84, 27.11], [-9.18, 10.49, 26.9], [-10.02, 8.4, 26.78], [-11.12, 11.47, 26.02]], "largest_force_eV_per_A": 0.036}, "notes_on_the_results": {"warnings": ["The joined cell has rearranged, moving an atom of O in Y₂GeO₅ by 3.7 Å, and another search could end elsewhere.", "The crystals have begun to react or mix, and the values include that. These atoms have lost at least half of their shortest bonds to their own crystal, and are bonded to the other: 1 O of Y₂GeO₅ (from Ge to Al)."]}, "run_times": ["structure search with the learned potential PET-MAD and D3 (280 atoms): 1,690 s on 16 vCPUs (AMD EPYC).", "r²SCAN+rVV10 potentials and edges of a bulk crystal in our DFT code, 2 runs (2 to 32 atoms): 12 to 24 s each on 16 vCPUs (AMD EPYC, Intel Xeon).", "HSE06 band edges of a bulk crystal in our DFT code (2 atoms): 4 s on 16 vCPUs (AMD EPYC).", "HSE06 band edges of a bulk crystal in our DFT code (32 atoms): 8 s on 60 vCPUs (AMD EPYC).", "r²SCAN+rVV10 relaxation of a slab in our DFT code (280 atoms): 939 s on 60 vCPUs (AMD EPYC).", "r²SCAN+rVV10 single point of a slab in our DFT code (280 atoms): 274 s on 60 vCPUs (Intel Xeon).", "r²SCAN+rVV10 relaxation of a slab in our DFT code, 2 runs (120 to 160 atoms): 82 to 731 s each on 16 vCPUs (AMD EPYC).", "r²SCAN+rVV10 single point of a slab in our DFT code, 2 runs (120 to 160 atoms): 48 to 153 s each on 16 vCPUs (AMD EPYC)."]}